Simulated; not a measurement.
{"formula": "Ca2RhC2", "space_group": "P-3m1", "property": "orbital make-up of the electronic states", "method": {"name": "r²SCAN, with Löwdin's projections of the states", "program": "our DFT code", "known_error": "In our tests on 61 crystals, our DFT code and VASP agreed within 0.05 eV on a centre and 1 point on a share nine times in ten, but another choice of orbitals often changes a share by 10 to 60% of itself, and typically moves a centre by 0.1 eV, or by 0.3 for an early metal's d and 0.7 for a metal's p."}, "notes": ["Our DFT code projects the states on free atoms' orbitals, made orthogonal by Löwdin's method, and our own script averages over energy, so counts and shares are approximate.", "A shell's centre is the mean energy of the middle 80% of its filled states, over all its element's atoms, and its marks are the means around their 10% and 90% points. Its count includes its share of the bonds, so a formally empty shell has one too.", "Energies are from the Fermi level, and states are counted down to −12 eV, or −17 for C 2p. A shell may have gaps between its marks, so its centre is a mean and needn't be a level. Weight in a distant band can pull a mark far out, and the centre too.", "Densities of states are of both spins, and are converged to about 5%, except beside narrow peaks and in dips. Those at the Fermi level are averaged over about 0.1 eV, so beside a steep edge they take in its tail.", "The rest of the states lies in shells that aren't named, such as most elements' outer s, or in no orbital, as between the atoms. Most metals' empty p shells aren't projected on, so their neighbours' counts and shares take in part of that weight.", "The empty d shell of Ca is projected on for the shares, and not for the counts.", "The d shell of Ca is wide enough to take in part of the neighbours' states, so its weight at the Fermi level can be too high."], "structure": {"cell": {"a": 4.453, "c": 5.314}, "sites": [["Ca", "2d", "1/3", "2/3", 0.2497], ["Rh", "1a", 0, 0, 0], ["C", "2c", 0, 0, 0.3773]], "relaxed_in": "r²SCAN", "starting_structure": "a guess, made by putting other elements into another crystal's structure, and relaxing or resizing it with learned potentials"}, "values": {"filled_shells": {"Rh 4d": {"electrons_per_atom": 8.6, "centre_eV": -2.91, "lower_mark_eV": -5.4, "upper_mark_eV": -2.0}, "C 2p": {"electrons_per_atom": 3.4, "centre_eV": -5.67, "lower_mark_eV": -10.5, "upper_mark_eV": -2.4}}, "states_at_the_fermi_level_per_eV_per_atom": 0.37, "mean_states_per_eV_per_atom_in_ranges_from_the_fermi_level": {"−1.5 to 0 eV": 0.13, "−0.3 to 0 eV": 0.26, "0 to 0.3 eV": 0.44, "0 to 1.5 eV": 0.47}, "shares_at_the_fermi_level_percent": {"Ca 3d": 44, "C 2p": 18, "Rh 4d": 10, "the rest": 28}, "states_at_the_fermi_level_per_eV_per_atom_of_its_element": {"Ca 3d": 0.41, "Rh 4d": 0.18, "C 2p": 0.16}}, "ground_state": {"method": "r²SCAN", "program": "our DFT code", "energy_above_hull_meV_per_atom": 0, "magnetic_order": "none"}, "notes_on_the_results": {"notes": ["Within 1.5 eV of the Fermi level the density of states, per eV and atom and averaged over about 0.1 eV, is highest (0.95) at the upper end of that range. Within 1.5 eV of the Fermi level it is lowest (0.017) at −1.40 eV.", "The remaining notes are on the crystal's structure and ground state.", "The crystal's relaxation began in space group C2/m with 5 atoms in the primitive cell, and ended within 0.03 Å of the higher symmetry of space group P-3m1."]}, "run_times": {"this_property": ["Our DFT code, r²SCAN single point with density of states, 2 runs (5 atoms, 567 k-points, 3,757-point k-mesh for the density of states): 13 to 16 s each on 16 vCPUs (AMD EPYC).", "Of these, the runs added for the analysis of the shells (methods run: r²SCAN) used 3.5 vCPU-minutes.", "Of these, the runs added for the analysis of the Fermi level (methods run: r²SCAN) used 4.3 vCPU-minutes.", "A calculation may also rest on runs that weren't added for it."]}}